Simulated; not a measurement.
{"title": "Ar dissolved in ε-TaN, between its sites and at its vacancies", "series": ["Ar in conducting nitrides, at vacancies", "Ar in conducting nitrides, between the sites", "Light impurities in ε-TaN, at N vacancies", "Light impurities in ε-TaN, at Ta vacancies", "Light impurities in ε-TaN, between the sites"], "method": "Plane-wave PAW DFT in VASP 6.6.1, in a neutral periodic cell of the ideal crystal, of fixed size, with no spin–orbit coupling. The supercells have no spin, though PBEsol tested the guest's main structures for a moment. The learned potentials PET-OMat-S 1.0 and PET-MAD-S 1.6 proposed structures and shaped the optimiser's steps, and give none of the values. r²SCAN relaxed them with quicker settings: a coarse 2×2×2 k-mesh, a smearing of 0.2 eV, a cutoff of 400 eV, and softer PAW datasets, some with fewer semicore shells. Those also gave the guest's force constants, by central differences with the host held still. Its final energies are single points at 500 eV, with the recommended or harder datasets, on a 6×6×5 mesh in the coarse mesh's density (Harris's energy), extrapolated from a smearing of 0.1 eV to none. For those each structure was given any symmetry that it had within 0.1 Å, and stretched to those datasets' lattice, which was relaxed at 800 eV. r²SCAN+rVV10, PBEsol and RPBE gave single points at those structures on the coarse mesh, stretched to each one's own lattice (for r²SCAN+rVV10 only to first order, by the pressure), and take r²SCAN's correction for the mesh and its force constants. Each relaxed its own gases and elements.", "search": "Each potential relaxed the guest from starts all over the crystal and within 2.8 Å of each vacancy, and shook the lowest forms. Forms with a neighbour of another element in the vacancy, and the guest at that neighbour's site, were also sought. r²SCAN screened the unlike low ones by single points, and relaxed the likeliest. A lower form can be missed, and the guest meets no other defect or guest. Twenty random cases were searched again, harder and from another seed but with the same potentials. They gave no lower interstitial, and one trap that was 0.04 eV lower. ", "definitions": "A solution energy is that of putting one guest atom in the crystal, in the lowest form found, and is positive where that costs energy. It's static unless it has the zero-point energies, of the guest and the gas alone. At a vacancy the guest may take the empty site or lie beside it, and the removed atom joins its own pure element (N₂ gas; body-centred cubic Ta), so those energies are lower in a crystal that is poor in that element, and the sites are not for one equilibrium. A binding energy is that gained when an interstitial guest meets a vacancy that is already there. A solubility is the guests per host atom in equilibrium with 1 bar of each named gas, for an ideal gas and guests that don't meet. Above about −2 it only says how far the guest's activity must fall for the solution to be dilute, and any compound that the guest forms with the host would cap it. Values at a temperature count the guest's own harmonic vibrations and its equivalent places, but not the host's vibrations, expansion, melting or changes of phase, which can be worth a decade or two. A relaxation volume is the defect's swelling of the crystal at a fixed shape: the rise in the cell's pressure times its volume, over the bulk modulus for an even scaling of the perfect crystal. A free crystal's can differ much where the crystal is anisotropic or its atoms shift under pressure, and a small one even in sign. The strain energy is roughly what the even swelling would release, and hasn't been taken off.", "known_errors": "We found no sound measurement for this sort of guest and host, so these values are unchecked. In tests, a still finer mesh moved solution and binding energies by up to 0.07 eV (6%) in eight cases, harder datasets at 600 eV by up to 0.04 eV (1%) in six, and a self-consistent density moved five solution energies by up to 0.03 eV (1%). Seventeen metals' vacancies were within 3% of a second program's. The fine mesh's own correction can be 0.6 eV (20 to 60%), so the other methods, which borrow it, aren't wholly independent. The cell's size wasn't tested. Relaxation volumes come from the coarse mesh, and were up to 12% off for five interstitials, and probably about 20% for copper's vacancy, though one doubtful test gave 50%.", "doubts": ["Some of these results are doubtful; see the notes after them."], "host": {"name": "ε-TaN", "structure": "the hexagonal ε phase", "space_group": "P-62m (189)", "r²SCAN lattice constants, Å": [5.209, 5.209, 2.912], "r²SCAN bulk modulus, under a uniform stretch with no relaxation, GPa": 334, "supercell": "96 sites, about 10 Å or more from their images", "formation energy, eV per atom": {"r²SCAN": -1.33, "r²SCAN+rVV10": -1.4, "PBEsol": -1.34, "RPBE": -0.98}, "r²SCAN mean Bader charges, e": {"Ta": 1.67, "N": -1.67}}, "forms": {"as an interstitial": {"solution energy, eV": {"from Ar gas": {"static": {"r²SCAN": 13.31, "r²SCAN+rVV10": 13.13, "PBEsol": 12.67, "RPBE": 13.31}, "with zero-point energies": {"r²SCAN": 13.39, "r²SCAN+rVV10": 13.21, "PBEsol": 12.75, "RPBE": 13.38}}}, "agreement": "r²SCAN, r²SCAN+rVV10, PBEsol and RPBE put the static solution energy from Ar gas from 12.67 to 13.31 eV, a spread of 5% of r²SCAN's value.", "log₁₀ of the solubility in this form": {"under Ar": {"100 °C": {"r²SCAN": -188.1, "r²SCAN+rVV10": -185.7, "PBEsol": -179.4, "RPBE": -188.0}, "400 °C": {"r²SCAN": -107.7, "r²SCAN+rVV10": -106.4, "PBEsol": -102.9, "RPBE": -107.7}, "800 °C": {"r²SCAN": -70.5, "r²SCAN+rVV10": -69.6, "PBEsol": -67.5, "RPBE": -70.5}}}, "r²SCAN's lowest form": {"form": "The guest lies 1.89 Å from the nearest site, which is one of Ta.", "guest's nearest atoms' distances, Å": {"Ta": [2.22, 2.22, 2.35, 2.35], "N": [2.39, 2.39, 2.39, 2.39, 2.49, 2.49]}, "guest's Bader charge, e": -0.24, "guest's Bader volume, Å³": 11.0, "quanta of the guest's vibrations, meV": [50, 51, 55], "relaxation volume, Å³": 16.9, "strain energy of the fixed cell, eV": 0.27, "atoms around the guest (x y z from it, Å)": "Ta -0.69 1.19 -1.74; Ta -0.69 1.19 1.74; Ta 2.28 -0.58 0.00; Ta -0.64 -2.26 0.00; N 1.46 1.08 -1.55; N -1.66 -0.72 -1.55; N 1.46 1.08 1.55; N -1.66 -0.72 1.55; N 1.01 -1.76 -1.44; N 1.01 -1.76 1.44; Ta 2.00 2.52 0.00; Ta -3.18 -0.48 0.00"}}, "at the N vacancy": {"solution energy, with the making of the vacancy, eV": {"from Ar gas": {"static": {"r²SCAN": 14.89, "r²SCAN+rVV10": 14.88, "PBEsol": 14.25, "RPBE": 14.31}, "with zero-point energies": {"r²SCAN": 14.95, "r²SCAN+rVV10": 14.94, "PBEsol": 14.31, "RPBE": 14.36}}}, "binding energy, eV": {"static": {"r²SCAN": 2.14, "r²SCAN+rVV10": 2.14, "PBEsol": 2.04, "RPBE": 1.87}, "with zero-point energies": {"r²SCAN": 2.16, "r²SCAN+rVV10": 2.16, "PBEsol": 2.06, "RPBE": 1.89}}, "log₁₀ of the vacancies per host atom that would trap half of the guests": {"100 °C": {"r²SCAN": -29.7, "r²SCAN+rVV10": -29.7, "PBEsol": -28.4, "RPBE": -26.0}, "400 °C": {"r²SCAN": -16.8, "r²SCAN+rVV10": -16.8, "PBEsol": -16.0, "RPBE": -14.7}, "800 °C": {"r²SCAN": -10.8, "r²SCAN+rVV10": -10.8, "PBEsol": -10.3, "RPBE": -9.5}}, "in r²SCAN": {"form": "The guest is on a site of N, 0.2 Å from its centre.", "guest's nearest atoms' distances, Å": {"Ta": [2.24, 2.43, 2.43, 2.43, 2.43], "N": [2.75, 2.75, 2.89, 2.89]}, "guest's Bader charge, e": -0.47, "guest's Bader volume, Å³": 13.2, "quanta of the guest's vibrations, meV": [32, 38, 46], "relaxation volume, Å³": 13.0, "strain energy of the fixed cell, eV": 0.16, "atoms around the guest (x y z from it, Å)": "Ta 1.12 -1.94 0.00; Ta -1.87 -0.10 -1.55; Ta 1.02 1.57 -1.55; Ta -1.87 -0.10 1.55; Ta 1.02 1.57 1.55; N -2.25 -1.59 0.00; N 2.50 1.15 0.00; N -0.10 0.18 -2.88; N -0.10 0.18 2.88; N -2.72 1.13 0.00; N 0.38 2.92 0.00; Ta -1.68 2.91 0.00; Ta 0.92 -1.60 -2.91; Ta 0.92 -1.60 2.91; N -0.12 -3.49 0.00; N 3.08 -1.64 0.00"}}}, "notes_on_the_results": {"doubts": ["The fixed cell holds 0.27 eV of strain with the lowest interstitial, and in a larger one its energy would probably be lower by half of that or more."]}, "run_times": ["a perfect crystal, relaxed in r²SCAN in VASP, 3 runs (1 to 6 atoms): 60 to 465 s each on 32 vCPUs (AMD EPYC).", "a perfect crystal, relaxed in PBEsol in VASP, 2 runs (1 to 6 atoms): 65 to 263 s each on 32 vCPUs (Intel Xeon).", "a perfect crystal, relaxed in RPBE in VASP, 2 runs (1 to 6 atoms): 53 to 246 s each on 32 vCPUs (AMD EPYC).", "a perfect crystal, relaxed in r²SCAN+rVV10 in VASP, 2 runs (1 to 6 atoms): 73 to 305 s each on 32 vCPUs (AMD EPYC).", "a reference gas, relaxed in r²SCAN in VASP, with its vibrations, 2 runs (1 to 2 atoms): 55 to 351 s each on 16 vCPUs (AMD EPYC).", "a reference gas, relaxed in PBEsol in VASP, with its vibrations, 2 runs (1 to 2 atoms): 25 to 131 s each on 16 vCPUs (AMD EPYC, Intel Xeon).", "a reference gas, relaxed in RPBE in VASP, with its vibrations, 2 runs (1 to 2 atoms): 31 to 185 s each on 16 vCPUs (AMD EPYC).", "a reference gas, relaxed in r²SCAN+rVV10 in VASP, with its vibrations, 2 runs (1 to 2 atoms): 80 to 1,448 s each on 16 vCPUs (AMD EPYC, Intel Xeon).", "single points in r²SCAN and r²SCAN+rVV10 in VASP, with Bader charges by critic2, and r²SCAN's levels on the fine mesh, 10 runs (95 to 97 atoms): 1,438 to 6,936 s each on 32 vCPUs (AMD EPYC, Intel Xeon).", "a PBEsol single point in VASP, on the coarse mesh, 10 runs (95 to 97 atoms): 300 to 538 s each on 16 vCPUs (AMD EPYC, Intel Xeon).", "a RPBE single point in VASP, on the coarse mesh, 10 runs (95 to 97 atoms): 430 to 722 s each on 16 vCPUs (AMD EPYC, Intel Xeon).", "a search for forms and paths with the learned potential PET-OMat-S 1.0, which only proposes structures (97 atoms): 1,613 s on 8 vCPUs (AMD EPYC).", "a search for forms and paths with the learned potential PET-MAD-S 1.6, which only proposes structures (97 atoms): 1,757 s on 8 vCPUs (AMD EPYC).", "the choice of the next runs, with any further paths from the learned potential PET-OMat-S 1.0, 7 runs: 2 to 4 s each on 4 vCPUs (AMD EPYC, Intel Xeon).", "a r²SCAN single point in VASP, to screen a proposed structure, 69 runs (95 to 97 atoms): 274 to 684 s each on 16 vCPUs (AMD EPYC, Intel Xeon).", "a r²SCAN relaxation in VASP, with the guest's force constants, 4 runs (96 to 97 atoms): 1,195 to 1,700 s each on 32 vCPUs (AMD EPYC).", "a r²SCAN search for a saddle in VASP, with the guest's force constants and a descent to its ends, 4 runs (97 atoms): 1,632 to 2,771 s each on 32 vCPUs (AMD EPYC, Intel Xeon).", "a r²SCAN search for a saddle in VASP, from an elastic band, with the guest's force constants and a descent to its ends (97 atoms): 9,872 s on 32 vCPUs (AMD EPYC).", "PBEsol single points in VASP, with and without spin, 4 runs (96 to 97 atoms): 803 to 985 s each on 16 vCPUs (AMD EPYC, Intel Xeon).", "a search for single sites' forms with the learned potential PET-MAD-S 1.6, which only proposes structures, 2 runs (95 atoms): 555 to 1,180 s each on 4 vCPUs (AMD EPYC).", "a search for single sites' forms with the learned potential PET-OMat-S 1.0, which only proposes structures, 2 runs (95 atoms): 402 to 789 s each on 4 vCPUs (AMD EPYC, Intel Xeon).", "a r²SCAN relaxation in VASP, 2 runs (95 atoms): 585 to 725 s each on 32 vCPUs (AMD EPYC, Intel Xeon).", "a search for the guest's forms at a vacancy with the learned potential PET-OMat-S 1.0, which only proposes structures, 4 runs (96 atoms): 207 to 298 s each on 8 vCPUs (AMD EPYC, Intel Xeon).", "a search for the guest's forms at a vacancy with the learned potential PET-MAD-S 1.6, which only proposes structures, 2 runs (96 atoms): 144 to 432 s each on 8 vCPUs (AMD EPYC, Intel Xeon)."]}